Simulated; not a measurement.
{"material": "amorphous Ge₂₈As₂₁S₅₁", "family": "chalcogenide glasses", "design": {"Ge": 28, "As": 21, "Sb": 0, "Si": 0, "Ga": 0, "chalcogens": {"S": 100}}, "nominal_atomic_percent": {"Ge": 28, "As": 21, "S": 51.0}, "method": "One small cell of this glass, which a learned potential quenched from the melt. r²SCAN-D3 in the DFT code relaxed the atoms without spin, in a cell whose volume the potential had set, and HSE06 was run on the result. A gap lies between a cell's highest filled and lowest empty levels at Γ. The gap without tail states leaves about four orbitals per hundred atoms out of each band. The formation energy is from the elements' crystals, with no correction. The quench is many orders of magnitude faster than any real melt's, and the glass has no hydrogen or pores, so a deposited film may be denser or lighter. This composition may crystallise or unmix when it is really melted. In tests r²SCAN-D3 lowered the potential's resting cells by 20 to 75 meV/atom, so the potential's structures are approximate.", "check_against_measurements": "None of these values has been checked against measurements.", "atoms_in_the_cell": {"As": 16, "Ge": 22, "S": 40}, "shows_crystalline_order": false, "formation_energy_ev_per_atom": -0.168, "r2scan_gap_ev": 1.038, "r2scan_gap_without_tail_states_ev": 1.81, "hse06_gap_ev": 1.525, "hse06_gap_without_tail_states_ev": 2.329, "relaxation": {"converged": true, "steps": 16, "energy_change_ev": -1.935, "largest_force_left_ev_per_angstrom": 0.04}, "structure_from_the_learned_potential": {"cubic_cell_side_angstrom": 12.792, "positions_angstrom": {"As": [[8.243, 10.544, 8.403], [5.84, 5.286, 8.336], [8.68, 7.385, 7.449], [8.264, 6.227, 1.666], [1.392, 0.227, 9.006], [2.369, 2.1, 7.715], [7.872, 3.886, 0.904], [2.292, 5.361, 6.783], [3.053, 0.728, 10.818], [3.475, 3.075, 9.658], [5.91, 2.972, 9.187], [6.664, 8.554, 8.407], [3.501, 5.66, 8.956], [7.882, 4.148, 4.535], [12.467, 8.668, 3.467], [0.517, 3.779, 7.721]], "Ge": [[12.61, 6.478, 10.04], [0.824, 9.305, 8.288], [2.137, 3.021, 4.0], [5.012, 9.631, 4.251], [3.25, 11.629, 8.222], [7.095, 9.888, 0.815], [1.411, 9.906, 4.79], [8.463, 8.341, 5.055], [2.373, 12.216, 4.62], [0.504, 9.617, 11.766], [9.554, 0.201, 10.004], [9.922, 3.034, 10.992], [8.718, 11.115, 3.241], [8.742, 2.389, 7.447], [6.908, 5.791, 10.649], [10.728, 7.04, 0.237], [6.097, 6.896, 2.714], [12.255, 10.774, 2.18], [0.518, 5.425, 1.902], [2.519, 2.672, 1.522], [1.548, 11.994, 1.413], [5.457, 4.251, 0.795]], "S": [[4.041, 12.23, 6.207], [3.431, 12.298, 2.65], [9.967, 9.153, 7.931], [8.794, 9.074, 2.353], [11.455, 10.175, 0.157], [1.014, 1.226, 4.84], [6.966, 8.122, 10.559], [3.101, 8.51, 5.101], [11.404, 1.156, 10.721], [10.705, 12.157, 3.135], [4.702, 12.398, 9.772], [3.588, 3.861, 5.632], [8.099, 1.535, 10.995], [0.165, 10.535, 6.569], [6.207, 7.538, 4.894], [4.967, 5.688, 11.963], [0.041, 7.244, 7.935], [9.476, 3.957, 8.827], [9.666, 0.37, 7.765], [11.412, 4.916, 0.867], [0.494, 4.597, 3.98], [2.025, 4.615, 0.488], [2.309, 10.746, 12.446], [9.59, 3.059, 5.504], [9.245, 5.777, 3.69], [8.923, 10.923, 10.548], [5.095, 8.733, 1.887], [1.195, 7.475, 11.505], [6.507, 2.015, 7.232], [0.964, 1.25, 0.674], [8.049, 10.679, 5.314], [4.746, 5.139, 2.73], [12.474, 10.381, 9.851], [1.038, 7.657, 2.012], [0.467, 4.298, 9.925], [7.77, 2.696, 2.79], [10.499, 6.664, 10.72], [7.08, 11.923, 1.99], [4.554, 2.21, 0.629], [3.02, 9.436, 8.632]]}}, "structure_relaxed_by_dft": {"cubic_cell_side_angstrom": 12.792, "positions_angstrom": {"As": [[8.051, 10.859, 8.448], [5.817, 5.45, 8.161], [8.88, 7.872, 7.272], [8.416, 6.051, 1.73], [1.272, 0.384, 9.456], [1.754, 1.979, 7.625], [7.856, 3.846, 0.765], [2.163, 5.264, 6.753], [3.342, 1.117, 10.704], [3.66, 2.856, 8.914], [6.137, 3.072, 8.76], [6.728, 8.653, 8.47], [3.449, 5.323, 8.904], [8.08, 3.653, 4.415], [12.54, 8.642, 3.549], [0.243, 3.91, 7.849]], "Ge": [[12.462, 6.54, 10.163], [0.76, 9.338, 8.409], [1.85, 2.91, 4.028], [4.903, 9.747, 4.094], [3.011, 11.764, 8.366], [7.689, 9.343, 0.83], [1.41, 9.887, 4.898], [8.134, 8.824, 5.115], [2.283, 12.162, 4.656], [0.411, 9.691, 11.812], [9.464, 0.358, 10.287], [9.68, 3.292, 10.977], [8.952, 11.1, 3.147], [8.968, 2.184, 7.342], [6.859, 5.622, 10.591], [10.753, 7.09, 0.275], [6.219, 6.93, 2.619], [12.31, 10.721, 2.215], [0.417, 5.361, 1.985], [2.518, 2.638, 1.659], [1.539, 11.993, 1.435], [5.433, 4.294, 0.843]], "S": [[3.828, 12.341, 6.279], [3.414, 12.149, 2.693], [9.931, 9.774, 7.744], [9.139, 8.818, 3.023], [11.416, 10.354, 0.212], [0.748, 0.99, 4.578], [7.172, 7.981, 10.531], [3.149, 8.558, 5.092], [11.17, 1.345, 11.216], [10.94, 12.078, 3.369], [4.733, 12.469, 9.639], [3.33, 3.637, 5.549], [7.87, 1.704, 10.932], [0.231, 10.608, 6.681], [6.188, 7.639, 4.793], [4.856, 5.565, 11.935], [0.019, 7.271, 8.047], [9.298, 3.967, 8.56], [10.038, 0.368, 8.05], [11.506, 4.944, 0.639], [0.093, 4.298, 3.936], [2.07, 4.588, 0.704], [2.271, 10.71, 12.522], [9.795, 2.445, 5.263], [9.31, 5.51, 3.684], [8.629, 11.076, 10.616], [5.444, 8.796, 1.646], [1.076, 7.553, 11.616], [6.766, 1.82, 7.004], [1.015, 1.254, 0.711], [7.834, 11.097, 5.094], [4.845, 5.243, 2.817], [12.3, 10.36, 9.924], [1.185, 7.481, 2.254], [0.363, 4.392, 10.075], [8.156, 2.462, 2.487], [10.376, 6.909, 10.736], [7.843, 11.625, 1.338], [4.617, 2.209, 1.09], [2.941, 9.522, 8.772]]}}, "run_times": ["a learned potential's quench at 0.5 K/ps in LAMMPS, 4 melts to a run, 4 runs (400 atoms): 6,341 to 6,609 s each on 4 vCPUs (AMD EPYC).", "a learned potential's quench of 6 small cells in LAMMPS (78 atoms): 265 s on 4 vCPUs (AMD EPYC).", "r²SCAN-D3 relaxation, 6 runs (78 to 83 atoms): 55 to 369 s each on 16 vCPUs (AMD EPYC, Intel Xeon).", "r²SCAN-D3 single point, 6 runs (78 to 83 atoms): 7 to 55 s each on 16 vCPUs (AMD EPYC, Intel Xeon).", "HSE06 single point, 6 runs (78 to 83 atoms): 19 to 87 s each on 16 vCPUs (AMD EPYC, Intel Xeon)."]}